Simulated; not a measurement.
{"formula": "LiAuCm4O8", "space_group": "Cmmm", "property": "magnetic ordering temperature, exchange couplings and magnons", "method": {"name": "r²SCAN linear response, with a classical Monte Carlo", "program": "The DFT code and UppASD 6.0.2", "known_error": "Our tests had too few crystals with such spins to give its error."}, "notes": ["The spins are turned slightly, with all the electrons free to relax, and the energy is mapped on E = −Σ J e·e over pairs of unit vectors, so a positive J favours parallel spins.", "The response is on a k-mesh of 90 points, with 152 empty bands and a smearing of 0.05 eV.", "The Curie–Weiss temperature is much rougher than an ordering temperature, and can have the wrong sign where couplings compete.", "With the same couplings, quantum spins S would have mean-field and Curie–Weiss temperatures (S + 1)/S times as large as these classical ones.", "An element's sites are numbered as they come in the structure.", "The remaining notes are on the crystal's structure and ground state.", "Nearly all the compounds of Cm from which the hull is built are copies of like elements' compounds, so a missing competing phase is likelier than usual.", "The gap in r²SCAN is typically 20 to 30% too narrow, by our tests.", "With spin–orbit coupling a gap in r²SCAN is usually too narrow, so it needn't be nearer the real one than the gap without.", "r²SCAN can choose the wrong magnetic order, or give one to a crystal that really has none."], "caution": "Some of these results are doubtful; see the notes after them.", "values": {"neel_temperature_K": null}, "structure": {"cell": {"a": 5.638, "b": 12.073, "c": 5.638}, "sites": [["Li", "2a", 0, 0, 0], ["Au", "2c", 0.5, 0, 0.5], ["Cm", "4i", 0, 0.3502, 0], ["Cm", "4j", 0, 0.1503, 0.5], ["O", "8m", 0.25, 0.25, 0.2494], ["O", "8o", 0.2493, 0, 0.2495]], "relaxed_in": "r²SCAN", "starting_structure": "a guess, made by putting other elements into another crystal's structure, with its cell estimated from like compounds, by learned potentials and a fit to DFT's volumes"}, "ground_state": {"method": "r²SCAN", "program": "dft", "energy_above_hull_meV_per_atom": 10, "magnetic_order": "antiferromagnetic"}, "notes_on_the_results": {"notes": ["Because of the f moments of Cm, none of the figures below is given as a value.", "In this calculation it is an insulator. Its spins are Cm1 6.97 and Cm2 6.97 μB, with what they induce around them. Spin–orbit coupling is left out, and the functional describes the f moments of Cm badly, so what follows may be far from the truth.", "The chief couplings in meV, each with the first atom's number of such neighbours and how their spins lie: Cm1–Cm1 −1.99 (1 at 3.62 Å, opposed), −5.34 (2 at 3.71 Å, opposed); Cm2–Cm2 −2.13 (1 at 3.63 Å, opposed), −5.11 (2 at 3.71 Å, opposed); Cm1–Cm2 −5.22 (2 at 3.71 Å, opposed), −1.88 (4 at 3.99 Å, parallel).", "All of one atom's couplings add up to: Cm1 +16.3, Cm2 +16.0 meV. In such a sum each counts as positive where it favours this order. The model fades them out between 7 and 14 Å, and each sum is of the faded ones, though the chief couplings are given whole. In the model, parallel spins lie 24 meV per spin above this order, with the structure held.", "In the model this order is stable against every small turn, so no spiral, canting or other order lies lower.", "In a classical Monte Carlo (UppASD) it orders at 34 K, against 62 K in mean field. Couplings that oppose this order cancel 33% of those that favour it. The Monte Carlo's figure is sensitive to errors in that share. The Curie–Weiss temperature is −124 K for these classical spins.", "Magnons, by UppASD's linear spin-wave theory without anisotropy: their band is 4.6 meV wide, and long waves travel at 2.0 km/s in the fastest direction and 1.2 in the slowest.", "In our tests this response put near neighbours' couplings up to about 4 meV too far in favour of the order that it started from. With couplings as weak as these, that can decide whether the order is stable, and raise its temperature and its magnons' energies and speeds."]}, "run_times": {"this_property": ["r²SCAN single point (14 atoms, 96 k-points, spin-polarised, light settings): 54 s on 4 vCPUs (Intel Xeon).", "r²SCAN single point with exchange couplings (14 atoms, 90 k-points, spin-polarised): 4.8 min on 16 vCPUs (Intel Xeon).", "UppASD, classical Heisenberg Monte Carlo temperature scan with the model's ground state and spin waves (4 spins and 448 couplings per cell, supercells of some thousands of spins): 28 s on 16 vCPUs (AMD EPYC).", "Together these used 88 vCPU-minutes."]}}